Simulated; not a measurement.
{"step": "Al(CH3)I* → Al(CH3)* + I*", "face": "η₂-CuAl(001)", "method": "r²SCAN+rVV10 single points in two plane-wave PAW programs, our DFT code and VASP 6.6.1 (at 600 eV, mostly on its GW or hard potentials, with real-space projectors and from a rough start in RPBE), on a saddle and the minima on its two sides, as rev-vdW-DF2 made them from a learned potential's path. They share the slab of 115 atoms, the k-mesh and the smearing. Both values are without spin, so that they can be compared. rev-vdW-DF2 found no moment at the saddle, though r²SCAN may have a lower, magnetic state. The minima needn't be the lowest states of the reactants and products, and a star marks what is adsorbed. This tests the programs, and says nothing of the functional's own error.", "bonded": {"before": "Al to 3 Al and 2 Cu; I to 1 Al", "top": "Al to 3 Al and 2 Cu; I to 2 Al", "after": "Al to 3 Al and 2 Cu; I to 2 Al"}, "top_above_the_minimum_before_it_eV": {"our DFT code": 0.261, "VASP": 0.263, "difference": "0.002 eV, 0.8% of their mean size"}, "top_above_the_minimum_after_it_eV": {"our DFT code": -0.019, "VASP": -0.018, "difference": "0.001 eV, of values near zero"}, "run_times": ["r²SCAN+rVV10 single point on a slab in our DFT code, with a search for lower electronic states, 3 runs (121 atoms): 231 to 368 s each on 16 vCPUs (AMD EPYC, Intel Xeon)."]}